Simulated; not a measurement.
{"series": "Wet etching by H₃O⁺ (hydrolysis), with 3 further water molecules: Si–N(SiH₃)₂, with NH₂ or F on the centre", "what_changes": "the number of F groups on the centre", "about": "These values are gathered from the members' own records, and the series may have further members that aren't given here. A pair of members is compared in the methods that have both. The methods disagree on it if two put it in opposite orders, each by more than any stated margin, and it's otherwise too close to tell if one is within that margin. Signs are counted likewise. A percentage is null where the mean size is within the margin. Agreement between methods doesn't show that they're right.", "quantities": [{"quantity": "the free-energy barrier at 25 °C, in kJ/mol, as the largest rise from the separate reactants, their complex or an intermediate", "methods_and_checks": ["Each cluster is a free molecule, whose name gives the bond that breaks after a dash, or as atoms 1 and 2 of its SMILES, and one step's rate isn't a film's etch rate. The functionals' values are def2-TZVPD single points by PySCF 2.15.1, in SMD water unless another continuum is named, on B3LYP-D4's structures, which a learned potential proposed, and with B3LYP-D4's vibrations. Any CCSD(T) is Psi4 1.11's DLPNO, with MP2's correction to the basis limit and ωB97M-V's solvation. The separate reactants are the cluster alone, and the etchant with its waters, each at 1 mol/L but for water, which is pure. Every method's barrier is along the path whose top is the lowest found by ωB97M-V, though it may start from a minimum beside that path, and every method's highest free energy is on that same path, which needn't be the lowest by the other methods. These calculations missed their check against measurements. ωB97M-V's barriers are 13 kJ/mol (17%) off on average for molecules in water, and order 49 of 53 clearly different pairs rightly, but its differences are about as far off as the measured ones are large. Against films' etch rates it's 27 kJ/mol (30%) off for Si, Ge and their compounds, and 44 (54%) too low for metals' oxides. It orders only 24 of 35 clear pairs of films rightly, and wrongly makes nitride faster than silica in dilute HF, and Ge slower than Si in H₂O₂.", "Water's own path also runs in such a bath, so a barrier above water's doesn't mean that this etchant slows the step."]}, {"quantity": "the path's highest free energy above the separate reactants at 25 °C, in kJ/mol", "methods_and_checks": ["Each cluster is a free molecule, whose name gives the bond that breaks after a dash, or as atoms 1 and 2 of its SMILES, and one step's rate isn't a film's etch rate. The functionals' values are def2-TZVPD single points by PySCF 2.15.1, in SMD water unless another continuum is named, on B3LYP-D4's structures, which a learned potential proposed, and with B3LYP-D4's vibrations. Any CCSD(T) is Psi4 1.11's DLPNO, with MP2's correction to the basis limit and ωB97M-V's solvation. The separate reactants are the cluster alone, and the etchant with its waters, each at 1 mol/L but for water, which is pure. Every method's barrier is along the path whose top is the lowest found by ωB97M-V, though it may start from a minimum beside that path, and every method's highest free energy is on that same path, which needn't be the lowest by the other methods. These calculations missed their check against measurements. ωB97M-V's barriers are 13 kJ/mol (17%) off on average for molecules in water, and order 49 of 53 clearly different pairs rightly, but its differences are about as far off as the measured ones are large. Against films' etch rates it's 27 kJ/mol (30%) off for Si, Ge and their compounds, and 44 (54%) too low for metals' oxides. It orders only 24 of 35 clear pairs of films rightly, and wrongly makes nitride faster than silica in dilute HF, and Ge slower than Si in H₂O₂.", "Water's own path also runs in such a bath, so a barrier above water's doesn't mean that this etchant slows the step."], "members": [{"member": "Si(NH₂)₃–N(SiH₃)₂", "ωB97M-V": 8.0, "PBE0-D3(BJ)": -3.9, "r²SCAN-D4": -3.6, "LC-ωPBE-D3(BJ)": -0.2, "CCSD(T)": 14.3, "ωB97M-V in C-PCM": 7.8}, {"member": "Si(NH₂)₂F–N(SiH₃)₂", "ωB97M-V": 22.1, "PBE0-D3(BJ)": 21.0, "r²SCAN-D4": 21.3, "LC-ωPBE-D3(BJ)": 24.8, "ωB97M-V in C-PCM": 16.9}, {"member": "Si(NH₂)F₂–N(SiH₃)₂", "ωB97M-V": 35.9, "PBE0-D3(BJ)": 37.4, "r²SCAN-D4": 37.1, "LC-ωPBE-D3(BJ)": 38.6, "ωB97M-V in C-PCM": 30.9}, {"member": "SiF₃–N(SiH₃)₂", "ωB97M-V": 70.7, "PBE0-D3(BJ)": 66.2, "r²SCAN-D4": 58.8, "LC-ωPBE-D3(BJ)": 65.4, "CCSD(T)": 84.6, "ωB97M-V in C-PCM": 87.1}], "agreement": {"margin": 4.0, "all methods": {"on_each_member's_sign": {"agree": 3, "disagree": 0, "too_close_to_tell": 1}, "on_each_pair's_order": {"agree": 6, "disagree": 0}}, "PBE0-D3(BJ) against ωB97M-V": {"on_each_member's_sign": {"agree": 3, "disagree": 0, "too_close_to_tell": 1}, "on_each_pair's_order": {"agree": 6, "disagree": 0}, "mean_difference": -4.0, "mean_absolute_difference_as_percent_of_the_mean_size": 13.9, "mean_absolute_difference_in_changes_between_members_as_percent_of_their_mean_size": 21.6}, "r²SCAN-D4 against ωB97M-V": {"on_each_member's_sign": {"agree": 3, "disagree": 0, "too_close_to_tell": 1}, "on_each_pair's_order": {"agree": 6, "disagree": 0}, "mean_difference": -5.78, "mean_absolute_difference_as_percent_of_the_mean_size": 18.7, "mean_absolute_difference_in_changes_between_members_as_percent_of_their_mean_size": 24.8}, "LC-ωPBE-D3(BJ) against ωB97M-V": {"on_each_member's_sign": {"agree": 3, "disagree": 0, "too_close_to_tell": 1}, "on_each_pair's_order": {"agree": 6, "disagree": 0}, "mean_difference": -2.02, "mean_absolute_difference_as_percent_of_the_mean_size": 13.8, "mean_absolute_difference_in_changes_between_members_as_percent_of_their_mean_size": 20.2}, "ωB97M-V in C-PCM against ωB97M-V": {"on_each_member's_sign": {"agree": 4, "disagree": 0}, "on_each_pair's_order": {"agree": 6, "disagree": 0}, "mean_difference": 1.5, "mean_absolute_difference_as_percent_of_the_mean_size": 19.6, "mean_absolute_difference_in_changes_between_members_as_percent_of_their_mean_size": 34.5}, "CCSD(T) against ωB97M-V": {"on_each_member's_sign": {"agree": 2, "disagree": 0}, "on_each_pair's_order": {"agree": 1, "disagree": 0}, "mean_difference": 10.1, "mean_absolute_difference_as_percent_of_the_mean_size": 25.7, "mean_absolute_difference_in_changes_between_members_as_percent_of_their_mean_size": 12.1}}}]}